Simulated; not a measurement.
{"property": "how strain changes a point defect's energies", "host": "diamond", "formula": "C", "defect": "Cr on a site of C", "symbol": "Cr_C", "method": "Plane-wave PAW DFT, in a supercell of 256 sites with one k-point away from Γ, Gaussian smearing of 0.01 eV and no symmetry, at 0 K and without vibrations, dispersion or spin–orbit coupling. Each charge starts from its own lowest site, structure and spin, which a search of many sites, rebonded shapes and random moves had found in r²SCAN and HSE06, without strain. HSE06 relaxed the atoms to 0.005 eV/Å without strain, and to 0.01 at each strain of the series. DD-r²SCAN and r²SCAN each moved the atoms again, without strain. Each method has its own lattice and elastic constants, and its cutoff's middle is 390 eV in HSE06, 570 eV in DD-r²SCAN and 570 eV in r²SCAN. DD-r²SCAN is a dielectric-dependent global hybrid on r²SCAN, whose 17.3% of exact exchange is the inverse of r²SCAN's optical permittivity. G₀W₀ gives only the slope of the host's gap, on r²SCAN's orbitals and lattice and among 6×6×6 k-points. Each relaxed cell was searched for lower electronic states, with an open shell's net spin held. A strained one starts from the unstrained structure and magnetic order, so another form may come lower under strain. Dipoles come from the stress less the perfect supercell's, averaged over the defect's own symmetry. Charged formation energies have Kumagai and Oba's correction, with r²SCAN's static permittivity and its slope in the strain. Their dipoles take the band edge's own slope, in place of the program's estimated offset.", "known_error": "Against measurements, and as a share of their mean size, HSE06 missed the volumes of 12 dopants in Si, Ge, GaAs and diamond by 20% on average, the pressure shifts of 16 levels in Si, Ge, GaAs and InP by 19%, and the traceless dipoles of 6 defects in Si and diamond by 26%, with every clear sign right. Most of those levels' shifts are largely the band's own. No other host was checked, and so no oxide or nitride.", "definitions": "Strain and stress are positive in tension. The conventional cell's a lies along x and its b in the plane of x and y, and tensors are listed as xx, yy, zz, yz, xz and xy. The elastic dipole is minus the formation energy's slope in the strain, with the atoms' chemical potentials fixed. The relaxation volume is that energy's slope in the pressure, where 1 Å³ is 6.24 meV/GPa. It's the crystal's change of volume at a fixed number of sites. An atom's listed neighbours are only its nearest, and may leave out bonds that are over about a tenth longer. A charged defect's values depend on where its electrons go, and have the Fermi level tied to the valence band's top unless they name the conduction band. Where a strain splits either edge, dipoles and slopes take its mean, while the series takes the highest valence state and the lowest conduction one. Under biaxial strain the crystal is a film on the named plane with a free face, and under uniaxial stress a bar along the named direction with free sides, both by linear elasticity. Slopes are for the printed orientation under each equivalent plane or direction. The series takes at each sign the one that lowers the energy most, as if the defect could turn. Each charge is oriented and turned by itself, so the difference of two charges' printed slopes needn't be a level's.", "notes": [], "host_crystal": {"space_group": "Fd-3m", "a_b_c_Å": {"HSE06": [3.545, 3.545, 3.545], "DD-r²SCAN": [3.546, 3.546, 3.546], "r²SCAN": [3.56, 3.56, 3.56]}, "volume_per_atom_Å3": {"HSE06": 5.57, "DD-r²SCAN": 5.57, "r²SCAN": 5.64}, "bulk_modulus_GPa": {"HSE06": 471, "DD-r²SCAN": 471, "r²SCAN": 451}, "elastic_constants_in_HSE06_GPa": {"C11": 1138, "C12": 137, "C44": 609}, "band_gap_eV": {"HSE06": 5.33, "DD-r²SCAN": 5.62, "r²SCAN": 4.36}, "gap_under_pressure_meV_per_GPa": {"HSE06": 5.3, "DD-r²SCAN": 5.5, "r²SCAN": 5.2, "G₀W₀": 6.2}, "dipole_to_add_per_unit_charge_for_the_conduction_band_in_HSE06_eV": [2.5, 2.5, 2.5, 0.0, 0.0, 0.0]}, "states": [{"charge": 0, "net_spin_μB": 2, "structure_in_HSE06": {"point_group_within_0.04_Å": "-43m", "in_words": "One Cr has 4 C at 1.78 Å, and lies on a site of C, which in the perfect crystal has 4 neighbours at a mean 1.53 Å. The largest moments, in μB, are 1.83 on Cr.", "nearest_atoms_Å": ["Cr 0.00 0.00 0.00", "C 1.03 -1.02 -1.03", "C -1.02 1.03 -1.02", "C -1.03 -1.02 1.03", "C 1.02 1.03 1.02"]}, "Bader_charges_and_volumes_in_HSE06": "Cr +1.27 e and 7.2 Å³", "elastic_dipole_eV": {"HSE06": [28.8, 28.8, 28.8, 0.0, 0.0, 0.0], "DD-r²SCAN": [29.0, 29.0, 29.0, 0.0, 0.0, 0.0], "r²SCAN": [28.2, 28.2, 28.2, 0.0, 0.0, 0.0]}, "relaxation_volume_Å3": {"HSE06": 9.8, "DD-r²SCAN": 9.9, "r²SCAN": 10.0}, "slopes_of_the_formation_energy": {"meV_per_%_of_biaxial_strain": {"(0 0 1), (0 1 0), (1 0 0)": {"HSE06": -507, "DD-r²SCAN": -517, "r²SCAN": -503}}, "meV_per_%_of_strain_under_uniaxial_stress": {"[1 1 0], [1 -1 0], [1 0 -1], [0 1 1], [1 0 1], [0 1 -1]": {"HSE06": -251, "DD-r²SCAN": -256, "r²SCAN": -248}}}}, {"charge": -1, "net_spin_μB": 1, "structure_in_HSE06": {"point_group_within_0.04_Å": "-42m", "in_words": "One Cr has 4 C at 1.77 Å, and lies on a site of C, which in the perfect crystal has 4 neighbours at a mean 1.53 Å. The largest moments, in μB, are 0.88 on Cr.", "nearest_atoms_Å": ["Cr 0.00 0.00 0.00", "C 1.02 -1.02 -1.03", "C -1.02 1.02 -1.03", "C -1.02 -1.02 1.03", "C 1.02 1.02 1.03"]}, "Bader_charges_and_volumes_in_HSE06": "Cr +1.10 e and 7.5 Å³", "elastic_dipole_eV": {"HSE06": [27.6, 27.6, 33.7, 0.0, 0.0, 0.0], "DD-r²SCAN": [27.7, 27.7, 34.2, 0.0, 0.0, 0.0], "r²SCAN": [26.6, 26.6, 33.3, 0.0, 0.0, 0.0]}, "relaxation_volume_Å3": {"HSE06": 10.1, "DD-r²SCAN": 10.1, "r²SCAN": 10.2}, "relaxation_volume_with_the_Fermi_level_at_the_conduction_band_Å3": {"HSE06": 9.2, "DD-r²SCAN": 9.3, "r²SCAN": 9.4}, "slopes_of_the_formation_energy": {"meV_per_%_of_biaxial_strain": {"(0 0 1)": {"HSE06": -470, "DD-r²SCAN": -478, "r²SCAN": -460}, "(0 1 0), (1 0 0)": {"HSE06": -546, "DD-r²SCAN": -557, "r²SCAN": -542}}, "meV_per_%_of_strain_under_uniaxial_stress": {"[1 1 0], [1 -1 0]": {"HSE06": -233, "DD-r²SCAN": -237, "r²SCAN": -227}, "[1 0 -1], [0 1 1], [1 0 1], [0 1 -1]": {"HSE06": -270, "DD-r²SCAN": -276, "r²SCAN": -267}}}}], "levels": [{"transition": "(0/-1)", "above_the_valence_band_eV": {"HSE06": 4.11, "DD-r²SCAN": 4.34, "r²SCAN": 3.63}, "growth_of_its_distance_from_the_valence_band_meV_per_GPa": {"HSE06": 2, "DD-r²SCAN": 2, "r²SCAN": 1}, "growth_of_its_distance_from_the_conduction_band_meV_per_GPa": {"HSE06": 4, "DD-r²SCAN": 4, "r²SCAN": 4}}], "agreement_of_the_methods": "Each of the defect's volumes and slopes has 3 methods. Of the 9 that aren't close to zero, they agree on every sign, and their range is a median 3% of the largest size.", "series_in_HSE06": {"hydrostatic_pressure": {"volume_change_%": [-1.5, 0.0, 1.5], "pressure_GPa": [7.27, 0.0, -6.85], "band_gap_eV": [5.365, 5.327, 5.29], "charge_0": {"change_in_formation_energy_meV": [437, 0, -428], "mean_distance_from_Cr_to_its_4_nearest_C_Å": [1.769, 1.776, 1.784]}, "charge_-1": {"change_in_formation_energy_meV": [449, 0, -440], "mean_distance_from_Cr_to_its_4_nearest_C_Å": [1.767, 1.774, 1.781]}, "(0/-1)_above_the_valence_band_eV": [4.12, 4.108, 4.096]}, "biaxial_strain_on_(0 0 1)_unless_another_is_named": {"strain_%": [-2.0, -1.0, 0.0, 1.0, 2.0], "stress_GPa": [-26.75, -12.89, 0.0, 11.97, 23.08], "volume_change_per_unit_strain": 1.76, "band_gap_eV": [5.068, 5.2, 5.327, 4.951, 4.59], "rise_of_the_valence_top_beyond_its_mean_slope_meV": [146, 69, 0, 130, 254], "what_spin–orbit_coupling_would_add_to_that_rise_meV": [0, 0, 0, -5, -5], "charge_0": {"change_in_formation_energy_meV": [1007, 506, 0, -508, -1016], "mean_distance_from_Cr_to_its_4_nearest_C_Å": [1.759, 1.768, 1.776, 1.785, 1.794]}, "charge_-1": {"plane": ["(0 0 1)", "(0 0 1)", null, "(0 1 0)", "(0 1 0)"], "change_in_formation_energy_meV": [782, 398, 0, -686, -1371], "mean_distance_from_Cr_to_its_4_nearest_C_Å": [1.757, 1.765, 1.774, 1.783, 1.792]}, "(0/-1)_above_the_valence_band_eV": [3.883, 4.001, 4.108, 3.93, 3.753]}, "uniaxial_stress_along_[1 1 0]_unless_another_is_named": {"strain_%": [-1.0, 0.0, 1.0], "stress_GPa": [-12.67, 0.0, 11.93], "volume_change_per_unit_strain": 0.87, "band_gap_eV": [5.246, 5.327, 5.129], "rise_of_the_valence_top_beyond_its_mean_slope_meV": [52, 0, 63], "what_spin–orbit_coupling_would_add_to_that_rise_meV": [-4, 0, -4], "charge_0": {"change_in_formation_energy_meV": [246, 0, -255], "mean_distance_from_Cr_to_its_4_nearest_C_Å": [1.772, 1.776, 1.781]}, "charge_-1": {"direction": ["[1 1 0]", null, "[1 0 -1]"], "change_in_formation_energy_meV": [175, 0, -338], "mean_distance_from_Cr_to_its_4_nearest_C_Å": [1.77, 1.774, 1.778]}, "(0/-1)_above_the_valence_band_eV": [4.038, 4.108, 4.025]}}, "run_times": ["HSE06 relaxation and search for lower states of the perfect supercell, in the DFT code (256 atoms): 571 s on 8 vCPUs (AMD EPYC).", "HSE06 relaxation and search for lower states, in the DFT code, 2 runs (256 atoms): 1,626 to 4,941 s each on 8 vCPUs (AMD EPYC 9755).", "HSE06 relaxations and searches for lower states under strain of the perfect supercell, in the DFT code, 2 runs (256 atoms): 40 to 52 s each on one H200.", "HSE06 relaxations and searches for lower states under strain of the perfect supercell, in the DFT code, 3 runs (256 atoms): 32 to 60 s each on one H100.", "HSE06 relaxations and searches for lower states under strain, in the DFT code, 2 runs (256 atoms): 6,696 to 29,593 s each on 8 vCPUs (Intel Xeon).", "DD-r²SCAN relaxation and search for lower states of the perfect supercell, in the DFT code (256 atoms): 31 s on one H200.", "DD-r²SCAN relaxation and search for lower states, in the DFT code, 2 runs (256 atoms): 36 to 66 s each on one H100.", "r²SCAN relaxation and search for lower states of the perfect supercell, in the DFT code (256 atoms): 198 s on 8 vCPUs (AMD EPYC).", "r²SCAN relaxation and search for lower states, in the DFT code, 2 runs (256 atoms): 399 to 1,334 s each on 8 vCPUs (Intel Xeon)."]}